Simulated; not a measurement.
{"series": "Vacancies, alone or with a guest, diffusing along the coincidence interface of IrAl(110) with Ta-terminated WC-type TaN(0001)", "what_changes": "the moving element", "about": "These values are gathered from the members' own records, and the series may have further members that aren't given here. A pair of members is compared in the methods that have both. The methods disagree on it if two put it in opposite orders, each by more than any stated margin, and it's otherwise too close to tell if one is within that margin. Signs are counted likewise. A percentage is null where the mean size is within the margin. Agreement between methods doesn't show that they're right.", "quantities": [{"quantity": "migration barrier in the easiest direction, in eV", "methods_and_checks": ["r²SCAN forms and saddles in the DFT code, from a learned potential's search, with the other methods as single points on those structures, scaled to their own lattices. They're at 0 K, with one defect in a small periodic cell. Each migration barrier counts from the lowest state in its own cell, so an interface that binds the mover can have a higher one than the crystal and still carry more. A migration barrier leaves out the cost of forming the defect. Antisites weren't sought beside a guest, while one of the host's own defects stands for any small group that was found with that atom less or more. Guests weren't tried inside the liner or cap. This sort missed its lab check, of activation energies along wires' interfaces. Differences between liners or caps were off by 0.39 eV, or 128% of their measured size. Real liners and caps are often amorphous, and ours are crystals."], "members": [{"member": "the Al vacancy", "note": "Its vacancy lies about as far above the perfect crystal's in the second layer as in the first, for a reason that we haven't traced.", "r²SCAN": 2.01, "PBEsol": 1.92, "RPBE": 1.73}, {"member": "S in place of Al, with one Al vacancy", "note": "At the interface its lowest form is Ir on Al and an empty site of Al, which in r²SCAN is 0.05 eV under the lowest listed one with no antisite. For S in place of Al, with one Al vacancy, at the interface: its lowest form has an atom on another element's site, and might come apart. Such forms weren't sought systematically, so other cells may have one that was missed. In r²SCAN, at the relaxations' settings, it lies 0.09 eV under the lowest relaxed form with none, from which its barriers would be that much lower. For S in place of Al, with one Al vacancy, at the interface: its route along [001] passes a form with an atom on another element's site, and such routes weren't sought systematically.", "r²SCAN": 3.53, "PBEsol": 3.49, "RPBE": 3.17}, {"member": "the Ir vacancy", "r²SCAN": 3.36, "PBEsol": 3.21, "RPBE": 2.95}], "agreement": {"margin": 0.05, "all methods": {"on_each_member's_sign": {"agree": 3, "disagree": 0}, "on_each_pair's_order": {"agree": 3, "disagree": 0}}, "PBEsol against r²SCAN": {"on_each_member's_sign": {"agree": 3, "disagree": 0}, "on_each_pair's_order": {"agree": 3, "disagree": 0}, "mean_difference": -0.0933, "mean_absolute_difference_as_percent_of_the_mean_size": 3.1, "mean_absolute_difference_in_changes_between_members_as_percent_of_their_mean_size": 7.2}, "RPBE against r²SCAN": {"on_each_member's_sign": {"agree": 3, "disagree": 0}, "on_each_pair's_order": {"agree": 3, "disagree": 0}, "mean_difference": -0.35, "mean_absolute_difference_as_percent_of_the_mean_size": 11.8, "mean_absolute_difference_in_changes_between_members_as_percent_of_their_mean_size": 8.6}}}, {"quantity": "segregation energy of the lowest state, in eV (negative where it's bound)", "methods_and_checks": [{"for": ["the Al vacancy"], "about": "r²SCAN forms and saddles in the DFT code, from a learned potential's search, with the other methods as single points on those structures, scaled to their own lattices. They're at 0 K, with one defect in a small periodic cell. Each migration barrier counts from the lowest state in its own cell, so an interface that binds the mover can have a higher one than the crystal and still carry more. A migration barrier leaves out the cost of forming the defect. Antisites weren't sought beside a guest, while one of the host's own defects stands for any small group that was found with that atom less or more. Guests weren't tried inside the liner or cap. This sort missed its lab check, of activation energies along wires' interfaces. Differences between liners or caps were off by 0.39 eV, or 128% of their measured size. Real liners and caps are often amorphous, and ours are crystals. "}, {"for": ["S in place of Al, with one Al vacancy", "the Ir vacancy"], "about": "r²SCAN forms and saddles in the DFT code, from a learned potential's search, with the other methods as single points on those structures, scaled to their own lattices. They're at 0 K, with one defect in a small periodic cell. Each migration barrier counts from the lowest state in its own cell, so an interface that binds the mover can have a higher one than the crystal and still carry more. A migration barrier leaves out the cost of forming the defect. Antisites weren't sought beside a guest, while one of the host's own defects stands for any small group that was found with that atom less or more. Guests weren't tried inside the liner or cap. This sort missed its lab check, of activation energies along wires' interfaces. Differences between liners or caps were off by 0.39 eV, or 128% of their measured size. Real liners and caps are often amorphous, and ours are crystals. The perfect crystal's energy, from which a segregation energy counts, is corrected to a cell of 432 sites, by r²SCAN's change there, in every method. "}], "members": [{"member": "the Al vacancy", "note": "Its vacancy lies about as far above the perfect crystal's in the second layer as in the first, for a reason that we haven't traced.", "r²SCAN": 0.97, "PBEsol": 0.87, "RPBE": 0.83}, {"member": "S in place of Al, with one Al vacancy", "note": "At the interface its lowest form is Ir on Al and an empty site of Al, which in r²SCAN is 0.05 eV under the lowest listed one with no antisite. For S in place of Al, with one Al vacancy, at the interface: its lowest form has an atom on another element's site, and might come apart. Such forms weren't sought systematically, so other cells may have one that was missed. In r²SCAN, at the relaxations' settings, it lies 0.09 eV under the lowest relaxed form with none, from which its barriers would be that much lower. For S in place of Al, with one Al vacancy, at the interface: its route along [001] passes a form with an atom on another element's site, and such routes weren't sought systematically.", "r²SCAN": -1.49, "PBEsol": -1.43, "RPBE": -1.38}, {"member": "the Ir vacancy", "r²SCAN": 1.03, "PBEsol": 0.96, "RPBE": 0.91}], "agreement": {"margin": 0.05, "all methods": {"on_each_member's_sign": {"agree": 3, "disagree": 0}, "on_each_pair's_order": {"agree": 3, "disagree": 0}}, "PBEsol against r²SCAN": {"on_each_member's_sign": {"agree": 3, "disagree": 0}, "on_each_pair's_order": {"agree": 3, "disagree": 0}, "mean_difference": -0.0367, "mean_absolute_difference_as_percent_of_the_mean_size": 6.6, "mean_absolute_difference_in_changes_between_members_as_percent_of_their_mean_size": 6.3}, "RPBE against r²SCAN": {"on_each_member's_sign": {"agree": 3, "disagree": 0}, "on_each_pair's_order": {"agree": 3, "disagree": 0}, "mean_difference": -0.05, "mean_absolute_difference_as_percent_of_the_mean_size": 10.6, "mean_absolute_difference_in_changes_between_members_as_percent_of_their_mean_size": 9.9}}}, {"quantity": "migration barrier in the easiest direction less the perfect crystal's, in eV", "methods_and_checks": ["r²SCAN forms and saddles in the DFT code, from a learned potential's search, with the other methods as single points on those structures, scaled to their own lattices. They're at 0 K, with one defect in a small periodic cell. Each migration barrier counts from the lowest state in its own cell, so an interface that binds the mover can have a higher one than the crystal and still carry more. A migration barrier leaves out the cost of forming the defect. Antisites weren't sought beside a guest, while one of the host's own defects stands for any small group that was found with that atom less or more. Guests weren't tried inside the liner or cap. This sort missed its lab check, of activation energies along wires' interfaces. Differences between liners or caps were off by 0.39 eV, or 128% of their measured size. Real liners and caps are often amorphous, and ours are crystals."], "members": [{"member": "the Al vacancy", "note": "Its vacancy lies about as far above the perfect crystal's in the second layer as in the first, for a reason that we haven't traced.", "r²SCAN": -0.5, "PBEsol": -0.54, "RPBE": -0.49}, {"member": "S in place of Al, with one Al vacancy", "note": "At the interface its lowest form is Ir on Al and an empty site of Al, which in r²SCAN is 0.05 eV under the lowest listed one with no antisite. For S in place of Al, with one Al vacancy, at the interface: its lowest form has an atom on another element's site, and might come apart. Such forms weren't sought systematically, so other cells may have one that was missed. In r²SCAN, at the relaxations' settings, it lies 0.09 eV under the lowest relaxed form with none, from which its barriers would be that much lower. For S in place of Al, with one Al vacancy, at the interface: its route along [001] passes a form with an atom on another element's site, and such routes weren't sought systematically.", "r²SCAN": 1.44, "PBEsol": 1.35, "RPBE": 1.27}, {"member": "the Ir vacancy", "r²SCAN": -1.42, "PBEsol": -1.37, "RPBE": -1.29}], "agreement": {"margin": 0.05, "all methods": {"on_each_member's_sign": {"agree": 3, "disagree": 0}, "on_each_pair's_order": {"agree": 3, "disagree": 0}}, "PBEsol against r²SCAN": {"on_each_member's_sign": {"agree": 3, "disagree": 0}, "on_each_pair's_order": {"agree": 3, "disagree": 0}, "mean_difference": -0.0267, "mean_absolute_difference_as_percent_of_the_mean_size": 5.4, "mean_absolute_difference_in_changes_between_members_as_percent_of_their_mean_size": 4.9}, "RPBE against r²SCAN": {"on_each_member's_sign": {"agree": 3, "disagree": 0}, "on_each_pair's_order": {"agree": 3, "disagree": 0}, "mean_difference": -0.01, "mean_absolute_difference_as_percent_of_the_mean_size": 9.2, "mean_absolute_difference_in_changes_between_members_as_percent_of_their_mean_size": 10.5}}}, {"quantity": "activation energy of that mover's dilute flux in the easiest direction less the perfect crystal's, in eV (with the segregation energy counted)", "methods_and_checks": [{"for": ["the Al vacancy"], "about": "r²SCAN forms and saddles in the DFT code, from a learned potential's search, with the other methods as single points on those structures, scaled to their own lattices. They're at 0 K, with one defect in a small periodic cell. Each migration barrier counts from the lowest state in its own cell, so an interface that binds the mover can have a higher one than the crystal and still carry more. A migration barrier leaves out the cost of forming the defect. Antisites weren't sought beside a guest, while one of the host's own defects stands for any small group that was found with that atom less or more. Guests weren't tried inside the liner or cap. This sort missed its lab check, of activation energies along wires' interfaces. Differences between liners or caps were off by 0.39 eV, or 128% of their measured size. Real liners and caps are often amorphous, and ours are crystals. "}, {"for": ["S in place of Al, with one Al vacancy", "the Ir vacancy"], "about": "r²SCAN forms and saddles in the DFT code, from a learned potential's search, with the other methods as single points on those structures, scaled to their own lattices. They're at 0 K, with one defect in a small periodic cell. Each migration barrier counts from the lowest state in its own cell, so an interface that binds the mover can have a higher one than the crystal and still carry more. A migration barrier leaves out the cost of forming the defect. Antisites weren't sought beside a guest, while one of the host's own defects stands for any small group that was found with that atom less or more. Guests weren't tried inside the liner or cap. This sort missed its lab check, of activation energies along wires' interfaces. Differences between liners or caps were off by 0.39 eV, or 128% of their measured size. Real liners and caps are often amorphous, and ours are crystals. The perfect crystal's energy, from which a segregation energy counts, is corrected to a cell of 432 sites, by r²SCAN's change there, in every method. "}], "members": [{"member": "the Al vacancy", "note": "Its vacancy lies about as far above the perfect crystal's in the second layer as in the first, for a reason that we haven't traced.", "r²SCAN": 0.47, "PBEsol": 0.34, "RPBE": 0.34}, {"member": "S in place of Al, with one Al vacancy", "note": "At the interface its lowest form is Ir on Al and an empty site of Al, which in r²SCAN is 0.05 eV under the lowest listed one with no antisite. For S in place of Al, with one Al vacancy, at the interface: its lowest form has an atom on another element's site, and might come apart. Such forms weren't sought systematically, so other cells may have one that was missed. In r²SCAN, at the relaxations' settings, it lies 0.09 eV under the lowest relaxed form with none, from which its barriers would be that much lower. For S in place of Al, with one Al vacancy, at the interface: its route along [001] passes a form with an atom on another element's site, and such routes weren't sought systematically.", "r²SCAN": -0.06, "PBEsol": -0.08, "RPBE": -0.11}, {"member": "the Ir vacancy", "r²SCAN": -0.38, "PBEsol": -0.4, "RPBE": -0.38}], "agreement": {"margin": 0.05, "all methods": {"on_each_member's_sign": {"agree": 3, "disagree": 0}, "on_each_pair's_order": {"agree": 3, "disagree": 0}}, "PBEsol against r²SCAN": {"on_each_member's_sign": {"agree": 3, "disagree": 0}, "on_each_pair's_order": {"agree": 3, "disagree": 0}, "mean_difference": -0.0567, "mean_absolute_difference_as_percent_of_the_mean_size": 18.7, "mean_absolute_difference_in_changes_between_members_as_percent_of_their_mean_size": 12.9}, "RPBE against r²SCAN": {"on_each_member's_sign": {"agree": 3, "disagree": 0}, "on_each_pair's_order": {"agree": 3, "disagree": 0}, "mean_difference": -0.06, "mean_absolute_difference_as_percent_of_the_mean_size": 19.8, "mean_absolute_difference_in_changes_between_members_as_percent_of_their_mean_size": 15.3}}}]}